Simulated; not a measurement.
{"series": "Diffusion of Ru along grain boundaries of Rh (fcc)", "what_changes": "the boundary", "about": "These values are gathered from the members' own records, and the series may have further members that aren't given here. A pair of members is compared in the methods that have both. The methods disagree on it if two put it in opposite orders, each by more than any stated margin, and it's otherwise too close to tell if one is within that margin. Signs are counted likewise. A percentage is null where the mean size is within the margin. Agreement between methods doesn't show that they're right.", "quantities": [{"quantity": "activation energy in the easiest direction, in eV", "methods_and_checks": ["r²SCAN forms and saddles in the DFT code, from a learned potential's search, with the other methods as single points on those structures, scaled to their own lattices. They're at 0 K, with one defect in a small periodic cell. Each activation energy counts from the lowest state in its own cell, so a boundary that binds the mover can have a higher one than the crystal and still carry more. H, B, C, N and O were made to travel only as interstitials. This sort missed its lab check, of activation energies in metals. Differences between guests in one metal were off by 0.41 eV, or 148% of their measured size. Differences between metals' self-diffusion were off by 0.50 eV, or 54% of their measured size. Most guests' measurements are of the triple product, which includes segregation, and were compared with the route's top over the guest in the perfect crystal. The median of three of our higher-energy boundaries stood for a polycrystal. Each was taken in its easiest direction, though a real polycrystal needs the harder ones too."], "members": [{"member": "Σ3 (111)[1-10] symmetric tilt boundary", "r²SCAN": 3.52, "PBEsol": 3.92, "RPBE": 3.29}, {"member": "Σ11 (113)[1-10] symmetric tilt boundary", "r²SCAN": 2.55, "PBEsol": 2.83, "RPBE": 2.41}, {"member": "Σ3 (112)[1-10] symmetric tilt boundary", "r²SCAN": 2.7, "PBEsol": 2.96, "RPBE": 2.52}, {"member": "Σ9 (221)[1-10] symmetric tilt boundary", "r²SCAN": 2.45, "PBEsol": 2.63, "RPBE": 2.26}, {"member": "Σ5 (001) twist boundary", "r²SCAN": 2.11, "PBEsol": 2.27, "RPBE": 1.9}, {"member": "Σ9 (114)[1-10] symmetric tilt boundary", "r²SCAN": 2.61, "PBEsol": 2.85, "RPBE": 2.4}, {"member": "Σ7 (321)[-111] symmetric tilt boundary", "r²SCAN": 2.06, "PBEsol": 2.19, "RPBE": 1.87}, {"member": "Σ5 (210)[001] symmetric tilt boundary", "r²SCAN": 2.16, "PBEsol": 2.29, "RPBE": 1.97}, {"member": "Σ5 (310)[001] symmetric tilt boundary", "r²SCAN": 1.49, "PBEsol": 1.56, "RPBE": 1.35}], "agreement": {"margin": 0.05, "all methods": {"on_each_member's_sign": {"agree": 9, "disagree": 0}, "on_each_pair's_order": {"agree": 33, "disagree": 0, "too_close_to_tell": 3}}, "PBEsol against r²SCAN": {"on_each_member's_sign": {"agree": 9, "disagree": 0}, "on_each_pair's_order": {"agree": 33, "disagree": 0, "too_close_to_tell": 3}, "mean_difference": 0.206, "mean_absolute_difference_as_percent_of_the_mean_size": 8.5, "mean_absolute_difference_in_changes_between_members_as_percent_of_their_mean_size": 18.5}, "RPBE against r²SCAN": {"on_each_member's_sign": {"agree": 9, "disagree": 0}, "on_each_pair's_order": {"agree": 33, "disagree": 0, "too_close_to_tell": 3}, "mean_difference": -0.187, "mean_absolute_difference_as_percent_of_the_mean_size": 7.8, "mean_absolute_difference_in_changes_between_members_as_percent_of_their_mean_size": 5.5}}}, {"quantity": "segregation energy of the lowest state, in eV (negative where it's bound)", "methods_and_checks": ["r²SCAN forms and saddles in the DFT code, from a learned potential's search, with the other methods as single points on those structures, scaled to their own lattices. They're at 0 K, with one defect in a small periodic cell. Each activation energy counts from the lowest state in its own cell, so a boundary that binds the mover can have a higher one than the crystal and still carry more. H, B, C, N and O were made to travel only as interstitials. This sort missed its lab check, of activation energies in metals. Differences between guests in one metal were off by 0.41 eV, or 148% of their measured size. Differences between metals' self-diffusion were off by 0.50 eV, or 54% of their measured size. Most guests' measurements are of the triple product, which includes segregation, and were compared with the route's top over the guest in the perfect crystal. The median of three of our higher-energy boundaries stood for a polycrystal. Each was taken in its easiest direction, though a real polycrystal needs the harder ones too."], "members": [{"member": "Σ3 (111)[1-10] symmetric tilt boundary", "note": "For Ru in place of Rh, with one Rh vacancy, in the perfect crystal: the final single point at its highest point in any direction is magnetic, which lowers it by 0.15 eV in r²SCAN, and it wasn't relaxed in that state.", "r²SCAN": -0.02, "PBEsol": -0.02, "RPBE": -0.02}, {"member": "Σ11 (113)[1-10] symmetric tilt boundary", "note": "For Ru in place of Rh, with one Rh vacancy, in the perfect crystal: the final single point at its highest point in any direction is magnetic, which lowers it by 0.15 eV in r²SCAN, and it wasn't relaxed in that state.", "r²SCAN": -0.01, "PBEsol": -0.01, "RPBE": 0.0}, {"member": "Σ3 (112)[1-10] symmetric tilt boundary", "note": "For Ru in place of Rh, with one Rh vacancy, in the perfect crystal: the final single point at its highest point in any direction is magnetic, which lowers it by 0.15 eV in r²SCAN, and it wasn't relaxed in that state.", "r²SCAN": -0.02, "PBEsol": -0.02, "RPBE": -0.02}, {"member": "Σ9 (221)[1-10] symmetric tilt boundary", "note": "For Ru in place of Rh, with one Rh vacancy, in the perfect crystal: the final single point at its highest point in any direction is magnetic, which lowers it by 0.15 eV in r²SCAN, and it wasn't relaxed in that state.", "r²SCAN": -0.05, "PBEsol": -0.05, "RPBE": -0.04}, {"member": "Σ5 (001) twist boundary", "note": "For Ru in place of Rh, with one Rh vacancy, in the perfect crystal: the final single point at its highest point in any direction is magnetic, which lowers it by 0.15 eV in r²SCAN, and it wasn't relaxed in that state.", "r²SCAN": -0.07, "PBEsol": -0.07, "RPBE": -0.06}, {"member": "Σ9 (114)[1-10] symmetric tilt boundary", "note": "For Ru in place of Rh, with one Rh vacancy, in the perfect crystal: the final single point at its highest point in any direction is magnetic, which lowers it by 0.15 eV in r²SCAN, and it wasn't relaxed in that state.", "r²SCAN": -0.06, "PBEsol": -0.06, "RPBE": -0.04}, {"member": "Σ7 (321)[-111] symmetric tilt boundary", "note": "For Ru in place of Rh, with one Rh vacancy, in the perfect crystal: the final single point at its highest point in any direction is magnetic, which lowers it by 0.15 eV in r²SCAN, and it wasn't relaxed in that state.", "r²SCAN": -0.05, "PBEsol": -0.03, "RPBE": -0.04}, {"member": "Σ5 (210)[001] symmetric tilt boundary", "note": "For Ru in place of Rh, with one Rh vacancy, in the perfect crystal: the final single point at its highest point in any direction is magnetic, which lowers it by 0.15 eV in r²SCAN, and it wasn't relaxed in that state.", "r²SCAN": -0.06, "PBEsol": -0.05, "RPBE": -0.05}, {"member": "Σ5 (310)[001] symmetric tilt boundary", "note": "For Ru in place of Rh, with one Rh vacancy, in the perfect crystal: the final single point at its highest point in any direction is magnetic, which lowers it by 0.15 eV in r²SCAN, and it wasn't relaxed in that state.", "r²SCAN": -0.09, "PBEsol": -0.09, "RPBE": -0.08}], "agreement": {"margin": 0.05, "all methods": {"on_each_member's_sign": {"agree": 2, "disagree": 0, "too_close_to_tell": 7}, "on_each_pair's_order": {"agree": 4, "disagree": 0, "too_close_to_tell": 32}}, "PBEsol against r²SCAN": {"on_each_member's_sign": {"agree": 3, "disagree": 0, "too_close_to_tell": 6}, "on_each_pair's_order": {"agree": 4, "disagree": 0, "too_close_to_tell": 32}, "mean_difference": 0.00333, "mean_absolute_difference_as_percent_of_the_mean_size": null, "mean_absolute_difference_in_changes_between_members_as_percent_of_their_mean_size": null}, "RPBE against r²SCAN": {"on_each_member's_sign": {"agree": 2, "disagree": 0, "too_close_to_tell": 7}, "on_each_pair's_order": {"agree": 4, "disagree": 0, "too_close_to_tell": 32}, "mean_difference": 0.00889, "mean_absolute_difference_as_percent_of_the_mean_size": null, "mean_absolute_difference_in_changes_between_members_as_percent_of_their_mean_size": null}}}, {"quantity": "activation energy in the easiest direction less the perfect crystal's, in eV", "methods_and_checks": ["r²SCAN forms and saddles in the DFT code, from a learned potential's search, with the other methods as single points on those structures, scaled to their own lattices. They're at 0 K, with one defect in a small periodic cell. Each activation energy counts from the lowest state in its own cell, so a boundary that binds the mover can have a higher one than the crystal and still carry more. H, B, C, N and O were made to travel only as interstitials. This sort missed its lab check, of activation energies in metals. Differences between guests in one metal were off by 0.41 eV, or 148% of their measured size. Differences between metals' self-diffusion were off by 0.50 eV, or 54% of their measured size. Most guests' measurements are of the triple product, which includes segregation, and were compared with the route's top over the guest in the perfect crystal. The median of three of our higher-energy boundaries stood for a polycrystal. Each was taken in its easiest direction, though a real polycrystal needs the harder ones too."], "members": [{"member": "Σ3 (111)[1-10] symmetric tilt boundary", "note": "For Ru in place of Rh, with one Rh vacancy, in the perfect crystal: the final single point at its highest point in any direction is magnetic, which lowers it by 0.15 eV in r²SCAN, and it wasn't relaxed in that state.", "r²SCAN": -0.39, "PBEsol": -0.52, "RPBE": -0.46}, {"member": "Σ11 (113)[1-10] symmetric tilt boundary", "note": "For Ru in place of Rh, with one Rh vacancy, in the perfect crystal: the final single point at its highest point in any direction is magnetic, which lowers it by 0.15 eV in r²SCAN, and it wasn't relaxed in that state.", "r²SCAN": -1.36, "PBEsol": -1.6, "RPBE": -1.35}, {"member": "Σ3 (112)[1-10] symmetric tilt boundary", "note": "For Ru in place of Rh, with one Rh vacancy, in the perfect crystal: the final single point at its highest point in any direction is magnetic, which lowers it by 0.15 eV in r²SCAN, and it wasn't relaxed in that state.", "r²SCAN": -1.22, "PBEsol": -1.48, "RPBE": -1.23}, {"member": "Σ9 (221)[1-10] symmetric tilt boundary", "note": "For Ru in place of Rh, with one Rh vacancy, in the perfect crystal: the final single point at its highest point in any direction is magnetic, which lowers it by 0.15 eV in r²SCAN, and it wasn't relaxed in that state.", "r²SCAN": -1.47, "PBEsol": -1.81, "RPBE": -1.5}, {"member": "Σ5 (001) twist boundary", "note": "For Ru in place of Rh, with one Rh vacancy, in the perfect crystal: the final single point at its highest point in any direction is magnetic, which lowers it by 0.15 eV in r²SCAN, and it wasn't relaxed in that state.", "r²SCAN": -1.8, "PBEsol": -2.17, "RPBE": -1.86}, {"member": "Σ9 (114)[1-10] symmetric tilt boundary", "note": "For Ru in place of Rh, with one Rh vacancy, in the perfect crystal: the final single point at its highest point in any direction is magnetic, which lowers it by 0.15 eV in r²SCAN, and it wasn't relaxed in that state.", "r²SCAN": -1.31, "PBEsol": -1.59, "RPBE": -1.35}, {"member": "Σ7 (321)[-111] symmetric tilt boundary", "note": "For Ru in place of Rh, with one Rh vacancy, in the perfect crystal: the final single point at its highest point in any direction is magnetic, which lowers it by 0.15 eV in r²SCAN, and it wasn't relaxed in that state.", "r²SCAN": -1.86, "PBEsol": -2.25, "RPBE": -1.89}, {"member": "Σ5 (210)[001] symmetric tilt boundary", "note": "For Ru in place of Rh, with one Rh vacancy, in the perfect crystal: the final single point at its highest point in any direction is magnetic, which lowers it by 0.15 eV in r²SCAN, and it wasn't relaxed in that state.", "r²SCAN": -1.76, "PBEsol": -2.15, "RPBE": -1.79}, {"member": "Σ5 (310)[001] symmetric tilt boundary", "note": "For Ru in place of Rh, with one Rh vacancy, in the perfect crystal: the final single point at its highest point in any direction is magnetic, which lowers it by 0.15 eV in r²SCAN, and it wasn't relaxed in that state.", "r²SCAN": -2.42, "PBEsol": -2.87, "RPBE": -2.4}], "agreement": {"margin": 0.05, "all methods": {"on_each_member's_sign": {"agree": 9, "disagree": 0}, "on_each_pair's_order": {"agree": 33, "disagree": 0, "too_close_to_tell": 3}}, "PBEsol against r²SCAN": {"on_each_member's_sign": {"agree": 9, "disagree": 0}, "on_each_pair's_order": {"agree": 34, "disagree": 0, "too_close_to_tell": 2}, "mean_difference": -0.317, "mean_absolute_difference_as_percent_of_the_mean_size": 21.0, "mean_absolute_difference_in_changes_between_members_as_percent_of_their_mean_size": 18.2}, "RPBE against r²SCAN": {"on_each_member's_sign": {"agree": 9, "disagree": 0}, "on_each_pair's_order": {"agree": 33, "disagree": 0, "too_close_to_tell": 3}, "mean_difference": -0.0267, "mean_absolute_difference_as_percent_of_the_mean_size": 2.2, "mean_absolute_difference_in_changes_between_members_as_percent_of_their_mean_size": 5.5}}}, {"quantity": "activation energy of that mover's dilute flux in the easiest direction less the perfect crystal's, in eV (with the segregation energy counted)", "methods_and_checks": ["r²SCAN forms and saddles in the DFT code, from a learned potential's search, with the other methods as single points on those structures, scaled to their own lattices. They're at 0 K, with one defect in a small periodic cell. Each activation energy counts from the lowest state in its own cell, so a boundary that binds the mover can have a higher one than the crystal and still carry more. H, B, C, N and O were made to travel only as interstitials. This sort missed its lab check, of activation energies in metals. Differences between guests in one metal were off by 0.41 eV, or 148% of their measured size. Differences between metals' self-diffusion were off by 0.50 eV, or 54% of their measured size. Most guests' measurements are of the triple product, which includes segregation, and were compared with the route's top over the guest in the perfect crystal. The median of three of our higher-energy boundaries stood for a polycrystal. Each was taken in its easiest direction, though a real polycrystal needs the harder ones too."], "members": [{"member": "Σ3 (111)[1-10] symmetric tilt boundary", "note": "For Ru in place of Rh, with one Rh vacancy, in the perfect crystal: the final single point at its highest point in any direction is magnetic, which lowers it by 0.15 eV in r²SCAN, and it wasn't relaxed in that state.", "r²SCAN": -0.42, "PBEsol": -0.54, "RPBE": -0.48}, {"member": "Σ11 (113)[1-10] symmetric tilt boundary", "note": "For Ru in place of Rh, with one Rh vacancy, in the perfect crystal: the final single point at its highest point in any direction is magnetic, which lowers it by 0.15 eV in r²SCAN, and it wasn't relaxed in that state.", "r²SCAN": -1.37, "PBEsol": -1.61, "RPBE": -1.36}, {"member": "Σ3 (112)[1-10] symmetric tilt boundary", "note": "For Ru in place of Rh, with one Rh vacancy, in the perfect crystal: the final single point at its highest point in any direction is magnetic, which lowers it by 0.15 eV in r²SCAN, and it wasn't relaxed in that state.", "r²SCAN": -1.24, "PBEsol": -1.5, "RPBE": -1.25}, {"member": "Σ9 (221)[1-10] symmetric tilt boundary", "note": "For Ru in place of Rh, with one Rh vacancy, in the perfect crystal: the final single point at its highest point in any direction is magnetic, which lowers it by 0.15 eV in r²SCAN, and it wasn't relaxed in that state.", "r²SCAN": -1.52, "PBEsol": -1.86, "RPBE": -1.54}, {"member": "Σ5 (001) twist boundary", "note": "For Ru in place of Rh, with one Rh vacancy, in the perfect crystal: the final single point at its highest point in any direction is magnetic, which lowers it by 0.15 eV in r²SCAN, and it wasn't relaxed in that state.", "r²SCAN": -1.88, "PBEsol": -2.24, "RPBE": -1.92}, {"member": "Σ9 (114)[1-10] symmetric tilt boundary", "note": "For Ru in place of Rh, with one Rh vacancy, in the perfect crystal: the final single point at its highest point in any direction is magnetic, which lowers it by 0.15 eV in r²SCAN, and it wasn't relaxed in that state.", "r²SCAN": -1.36, "PBEsol": -1.64, "RPBE": -1.39}, {"member": "Σ7 (321)[-111] symmetric tilt boundary", "note": "For Ru in place of Rh, with one Rh vacancy, in the perfect crystal: the final single point at its highest point in any direction is magnetic, which lowers it by 0.15 eV in r²SCAN, and it wasn't relaxed in that state.", "r²SCAN": -1.91, "PBEsol": -2.28, "RPBE": -1.93}, {"member": "Σ5 (210)[001] symmetric tilt boundary", "note": "For Ru in place of Rh, with one Rh vacancy, in the perfect crystal: the final single point at its highest point in any direction is magnetic, which lowers it by 0.15 eV in r²SCAN, and it wasn't relaxed in that state.", "r²SCAN": -1.82, "PBEsol": -2.2, "RPBE": -1.84}, {"member": "Σ5 (310)[001] symmetric tilt boundary", "note": "For Ru in place of Rh, with one Rh vacancy, in the perfect crystal: the final single point at its highest point in any direction is magnetic, which lowers it by 0.15 eV in r²SCAN, and it wasn't relaxed in that state.", "r²SCAN": -2.51, "PBEsol": -2.96, "RPBE": -2.48}], "agreement": {"margin": 0.05, "all methods": {"on_each_member's_sign": {"agree": 9, "disagree": 0}, "on_each_pair's_order": {"agree": 33, "disagree": 0, "too_close_to_tell": 3}}, "PBEsol against r²SCAN": {"on_each_member's_sign": {"agree": 9, "disagree": 0}, "on_each_pair's_order": {"agree": 33, "disagree": 0, "too_close_to_tell": 3}, "mean_difference": -0.311, "mean_absolute_difference_as_percent_of_the_mean_size": 20.0, "mean_absolute_difference_in_changes_between_members_as_percent_of_their_mean_size": 17.2}, "RPBE against r²SCAN": {"on_each_member's_sign": {"agree": 9, "disagree": 0}, "on_each_pair's_order": {"agree": 34, "disagree": 0, "too_close_to_tell": 2}, "mean_difference": -0.0178, "mean_absolute_difference_as_percent_of_the_mean_size": 1.7, "mean_absolute_difference_in_changes_between_members_as_percent_of_their_mean_size": 4.6}}}]}